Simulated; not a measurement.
{"property": "segregation of a dopant, solute or vacancy to a planar fault", "host": "Pt", "host_structure": "fcc", "fault": "top of the slip by 1/6[1 1 -2] on (1 1 1)", "guest": "W on a site of Pt", "series": ["Guests on sites of Pt at the top of the slip by 1/6[1 1 -2] on (1 1 1) in fcc Pt"], "definition": "A segregation energy is that of the cell with the guest at a site, less that with it at the reference, 10.3 Å from the fault's middle. A negative one means that the fault binds the guest. The crystal has slipped by 0.88 of the vector, where its energy is highest, so a negative one lowers the barrier to slip.", "method": "r²SCAN, with plane waves and PAW, in a fixed periodic cell of 120 sites, in which the faults lie 23 Å apart and the guest 9.7 Å from its images. The learned potential PET-MAD, which knows no charge, relaxed 15 starts, with the guest or its neighbours pushed off each site. r²SCAN relaxed every atom, from each ideal site, keeping each start's symmetry, with each atomic plane's centre held sideways. The plane waves faded out smoothly about a cutoff of 570 eV, with Gaussian smearing of 0.2 eV, and energies are taken to zero width. It was relaxed on 4×4×1 k-points, and its energy is on 7×7×2. The DFT code's search for lower electronic states ran on each final structure, on the coarser mesh, and included magnetic ones. PBEsol and RPBE repeated the main sites as single points on r²SCAN's structures, at 330 and 330 eV. The structures were scaled by 0.994 for PBEsol and 1.013 for RPBE, which brings the pure host to that functional's own volume. There is no spin–orbit coupling, and no vibration or temperature. Neighbours are listed out to 3.40 Å, or to 1.22 times the nearest one's distance if that is more.", "known_errors": "These segregation energies haven't been checked against measurements. Wider or longer cells, or denser k-meshes, moved the energies of ten substitutional solutes in nonmagnetic elemental metals by 0.005 eV (5%) on average, and at most by 0.02. Larger cells weren't tried in compounds. A search with three times the starts and no symmetry changed one of 13 cases drawn at random, none of them an interstitial, by over 0.01 eV. That was Ni in TiN, by 0.06, which can leave its site in several directions. A metal's expansion is an estimate, corrected by the finer mesh's stress and a guessed stiffness, and can differ by 0.05 Å from its relaxed structure's.", "doubts": ["Some of these results are doubtful; see the notes after them."], "segregation_energy_on_the_site_nearest_the_fault's_middle_eV": {"r2SCAN": -0.028, "PBEsol": -0.042, "RPBE": -0.027}, "agreement": "The methods agree on the sign. They span 0.015, or 46% of their mean size.", "lowest_site_near_the_fault": {"height_ang": -5.74, "segregation_energy_eV": {"r2SCAN": -0.045, "PBEsol": -0.042, "RPBE": -0.04}}, "sites": [{"height_ang": -1.17, "segregation_energy_eV": {"r2SCAN": -0.028, "PBEsol": -0.042, "RPBE": -0.027}, "r2SCAN": {"without_the_guest": {"neighbours_ang": "8 Pt at 2.787, 3 Pt at 2.806, 1 Pt at 2.950", "bader_charge_e": -0.01}, "neighbours_ang": "2 Pt at 2.716, 2 Pt at 2.721, 1 Pt at 2.730, 2 Pt at 2.748, 2 Pt at 2.755, 1 Pt at 2.765, 1 Pt at 2.770, 1 Pt at 2.851", "move_off_the_site_ang": 0.04, "bader_charge_e": 1.52, "segregation_on_the_coarser_mesh_eV": -0.01}}, {"height_ang": -3.47, "segregation_energy_eV": {"r2SCAN": -0.038, "PBEsol": -0.05, "RPBE": -0.039}, "r2SCAN": {"without_the_guest": {"neighbours_ang": "3 Pt at 2.782, 6 Pt at 2.787, 3 Pt at 2.806", "bader_charge_e": 0.01}, "neighbours_ang": "1 Pt at 2.729, 3 Pt at 2.735, 5 Pt at 2.741, 3 Pt at 2.749", "move_off_the_site_ang": 0.05, "bader_charge_e": 1.53, "segregation_on_the_coarser_mesh_eV": -0.035}}, {"height_ang": -5.74, "segregation_energy_eV": {"r2SCAN": -0.045, "PBEsol": -0.042, "RPBE": -0.04}, "r2SCAN": {"without_the_guest": {"neighbours_ang": "6 Pt at 2.784, 6 Pt at 2.787", "bader_charge_e": 0.0}, "neighbours_ang": "3 Pt at 2.722, 4 Pt at 2.737, 5 Pt at 2.740", "move_off_the_site_ang": 0.01, "bader_charge_e": 1.53, "segregation_on_the_coarser_mesh_eV": -0.053}}, {"height_ang": -8.01, "segregation_energy_eV": {"r2SCAN": -0.017}, "r2SCAN": {"without_the_guest": {"neighbours_ang": "12 Pt at 2.786", "bader_charge_e": 0.0}, "neighbours_ang": "6 Pt at 2.729, 6 Pt at 2.741", "move_off_the_site_ang": 0.01, "bader_charge_e": 1.53, "segregation_on_the_coarser_mesh_eV": -0.025}}, {"height_ang": -10.29, "role": "the reference", "stands_at_eV": 0.0, "r2SCAN": {"without_the_guest": {"neighbours_ang": "12 Pt at 2.787", "bader_charge_e": 0.0}, "neighbours_ang": "4 Pt at 2.729, 2 Pt at 2.732, 5 Pt at 2.740, 1 Pt at 2.744", "move_off_the_site_ang": 0.0, "bader_charge_e": 1.53}}], "change_in_the_fault's_energy_for_each_percent_of_those_sites_mJ_per_m2": {"about": "It's an estimate for dilute guests spread at random, with no segregation. One part sums the energies on the 6 atomic planes of Pt nearest the fault, and is uncertain by about 2.4, from the reference alone. The other is from the fault's own stress, as each per cent changes the lattice by −0.001%, taken as alike along all axes.", "r2SCAN": -5.3, "its_parts": {"from_the_sites": -5.3, "from_the_lattice": 0.0}}, "relaxation_volume_at_the_reference_from_the_cell's_pressure_r2SCAN_ang3": 0.0, "clean_fault_r2SCAN": {"energy_mJ_per_m2": 338, "expansion_along_the_normal_ang": 0.09, "volume_for_each_site_ang3": 15.37}, "perfect_crystal_r2SCAN": {"space_group": "Fm-3m (225)", "unstrained_cell_to_which_the_indices_refer": {"a_ang": 3.942, "b_ang": 3.942, "c_ang": 3.942, "alpha": 90.0, "beta": 90.0, "gamma": 90.0}, "bulk_modulus_at_fixed_shape_and_sites_GPa": 271}, "structures_r2SCAN": {"about": "The atoms are those nearest the guest, in Å from it, with z along the fault's normal.", "cell_ang": [[8.361, -4.827, 0.0], [0.0, 9.655, 0.0], [-0.167, 1.513, 22.847]], "at_a_height_of_-1.17_ang": ["W 0.000 0.000 0.000", "Pt 1.257 -0.871 2.244", "Pt -0.124 1.522 2.247", "Pt -1.329 -2.374 -0.033", "Pt -2.721 0.032 -0.031", "Pt -1.337 -0.774 -2.251", "Pt 0.031 1.591 -2.239", "Pt 1.393 -0.770 -2.241", "Pt -1.353 2.398 -0.022", "Pt 1.403 -2.372 -0.027", "Pt 1.406 2.381 -0.003", "Pt 2.769 0.025 -0.005", "Pt -1.509 -0.875 2.256", "Pt 2.676 1.545 2.330", "Pt -2.794 1.647 -2.330", "Pt 0.030 -3.246 -2.332", "Pt 2.849 1.644 -2.318", "Pt -2.950 1.526 2.313", "Pt -0.151 -3.320 2.311", "Pt -0.134 -0.080 4.588", "Pt 4.042 -0.890 2.313", "Pt 1.252 3.945 2.314", "Pt -4.137 -2.391 -0.034", "Pt -4.133 -0.771 -2.329", "Pt -2.733 -3.197 -2.330", "Pt -1.549 3.927 2.304", "Pt 2.629 -3.306 2.301", "Pt -4.159 2.442 -0.031", "Pt -1.367 0.821 -4.553", "Pt 0.037 -4.825 -0.032"], "at_the_reference": ["W 0.000 0.000 0.000", "Pt -0.001 1.576 -2.226", "Pt 1.366 0.785 2.228", "Pt -1.367 0.785 2.229", "Pt 1.367 -0.793 -2.228", "Pt -1.368 -0.793 -2.227", "Pt -0.001 -1.583 2.228", "Pt 1.370 2.371 0.003", "Pt 2.739 -0.004 0.001", "Pt -1.371 2.371 0.003", "Pt -2.740 -0.004 0.002", "Pt 1.370 -2.377 0.000", "Pt -1.371 -2.377 0.000", "Pt 2.820 1.627 -2.284", "Pt -2.821 1.626 -2.283", "Pt 0.000 3.256 2.287", "Pt 2.821 -1.632 2.286", "Pt -2.822 -1.632 2.286", "Pt -0.001 -3.262 -2.284", "Pt -0.001 1.610 4.525", "Pt 1.395 -0.810 4.523", "Pt -1.397 0.804 -4.524", "Pt 1.396 0.804 -4.524", "Pt -1.402 3.995 -2.268", "Pt -1.397 -0.810 4.523", "Pt 2.761 3.210 2.271", "Pt 4.161 0.783 2.270", "Pt 4.162 -0.789 -2.268", "Pt -0.001 -1.616 -4.525", "Pt -4.162 0.784 2.271"]}, "notes_on_the_results": {"doubts": ["The two farthest sites differ by 0.017 eV, or 38% of the largest energy near the fault, so the reference is that uncertain."]}, "run_times": ["r²SCAN relaxation of the perfect crystal, in the DFT code (1 atoms): 16 s on 8 vCPUs (AMD EPYC).", "r²SCAN single points of the perfect crystal, in the DFT code (10 atoms): 279 s on 8 vCPUs (AMD EPYC).", "r²SCAN relaxations and single points along a slip, in the DFT code, 2 runs (10 atoms): 552 to 7,448 s each on 16 vCPUs (Intel Xeon, Intel Xeon 6975P-C).", "a search of a guest's sites and forms on the learned potential PET-MAD (120 atoms): 46 s on 16 vCPUs (Intel Xeon).", "r²SCAN runs of the wide cell without a guest, in the DFT code, 2 runs (120 atoms): 289 to 2,115 s each on 16 vCPUs (Intel Xeon, Intel Xeon 6975P-C).", "r²SCAN relaxation and single point of a guest at one site, in the DFT code, 5 runs (120 atoms): 92 to 101 s each on one H100.", "PBEsol search for the perfect crystal's volume, in the DFT code (1 atoms): 5 s on 8 vCPUs (AMD EPYC).", "PBEsol single points on r²SCAN's structures, in the DFT code, 4 runs (120 atoms): 850 to 1,955 s each on 16 vCPUs (Intel Xeon 6975P-C, Intel Xeon Platinum 8259CL).", "RPBE search for the perfect crystal's volume, in the DFT code (1 atoms): 5 s on 8 vCPUs (AMD EPYC).", "RPBE single points on r²SCAN's structures, in the DFT code, 4 runs (120 atoms): 902 to 1,576 s each on 16 vCPUs (AMD EPYC 9755, Intel Xeon 6975P-C)."]}